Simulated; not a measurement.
{"subject": "Diffusion of Si along the Σ5 (001) twist boundary of Mo (bcc)", "series": ["Solutes and the host's own atoms diffusing along the Σ5 (001) twist boundary of Mo (bcc), in which the moving element changes", "Diffusion of Si along grain boundaries of Mo (bcc), in which the boundary changes", "Diffusion of Si along the Σ5 (001) twist boundary of metals, in which the host changes"], "method": "Plane-wave PAW r²SCAN, at a cutoff of 450 eV, with no spin–orbit coupling, zero-point energy, tunnelling or entropy. The periodic cell has 164 sites and one defect, 10.0 Å from its images. Its size is fixed, as are the atoms at its second boundary, 13.1 Å away. The perfect crystal's cell has 128 sites, and meshes that are about as dense. A learned potential proposed the defect's forms and the hops between them, some of several atoms at once, within about 4.5 Å of the boundary. An optimiser of ours then relaxed on r²SCAN's forces the forms that might be lowest, and the forms and saddles of the lowest routes, aiming at 0.03 eV/Å, on 4 k-points and with a Gaussian smearing of 0.25 eV. Those runs had no spin. It passed by those of the host's hops that the potential, corrected by the case's DFT results, put about 0.3 eV or more under their route's top. Hops in which atoms pass from site to site in a ring round the cell were left out. Each relaxed hop was traced from end to end, in steps that move no atom by more than about 1 Å, so a short one may have no points but its ends and its top. No frequencies were calculated. Each energy is a single point on 22 k-points, with a search for lower electronic states, extrapolated from a smearing of 0.15 eV. There the program solves a few k-points and interpolates to the rest, and the search's trials take a coarser mesh. The other methods are such single points on r²SCAN's deciding structures, on 22 k-points, scaled to their own volume of Mo: PBEsol (300 eV, lengths × 0.9932) and RPBE (300 eV, lengths × 1.008). Lengths, charges and moments are r²SCAN's. A route is a chain of hops that carries Si on without end, at least partly along the named direction, and its migration barrier is its highest point over that defect's lowest form. A guest and its vacancy or extra atom travel together, within about half the cell's width, so routes on which they part are left out. Each activation energy counts from the lowest state in its own cell, so where the boundary binds the mover it can have a higher one than the crystal and still carry more. An activation energy adds the cost of forming that defect from the lowest state of Si in the same cell, with the host's atoms taken from or given to the perfect crystal.", "known_errors": "In random cases without a gap, a second search, twice as hard and on another potential, changed the easiest direction's value by 0.03 eV on average (2% of the mean value), and by over 0.1 eV in 4 of 32, and the other direction's by 0.02 eV on average (1% of the mean value), and by over 0.1 eV in 3 of 32. In tests, mostly of metals' grain boundaries, a new search in a cell of about twice the area changed the easiest direction's value by 0.15 eV on average (8% of the mean value), and by over 0.1 eV in 7 of 12, and the other direction's by 0.13 eV on average (6% of the mean value), and by over 0.1 eV in 3 of 11. One ordered boundary or interface at 0 K isn't a real one, which is more disordered and has many routes.", "lab_check": "This sort missed its lab check, of activation energies in metals. Differences between guests in one metal were off by 0.41 eV, or 148% of their measured size. Differences between metals' self-diffusion were off by 0.50 eV, or 54% of their measured size. Most guests' measurements are of the triple product, which includes segregation, and were compared with the route's top over the guest in the perfect crystal. The median of three of our higher-energy boundaries stood for a polycrystal. Each was taken in its easiest direction, though a real polycrystal needs the harder ones too.", "clean_boundary": {"method": "r²SCAN", "crystal": "bcc", "sigma": 5, "disorientation_deg": 36.87, "energy_J_m2": 2.285, "excess_volume_A": 0.18, "work_of_separation_J_m2": 4.71, "roomiest_hole_radius_A": 2.09, "roomiest_hole_radius_in_the_bulk_A": 1.76, "repeat_in_coincidence_cells": 1, "found_by": "A search of 1,030 trials on interatomic potentials, ranked by the learned PET-MAD, varied the grains' slide, the boundary's number of atoms and its repeat, at the crystal's composition. r²SCAN relaxed the lowest candidates, and this is the lowest of those that ended soundly, or the simplest that ties with it. Another form lies within 3% of its energy."}, "in_the_perfect_crystal": [{"defect": "Si on a site", "searched": {"PET-MAD": {"starts": 5, "forms": 1}, "r²SCAN": {"forms": 1}}, "forms": [{"form": "A", "Si": {"neighbours_A": {"Mo": [2.73, 2.74, 2.74, 2.74, 2.74, 2.74, 2.74, 2.74, 3.11, 3.11, 3.11, 3.11, 3.11, 3.11]}, "next_atom_beyond_those_A": 4.46, "Voronoi_volume_A3": 15.6, "from_the_nearest_Mo_site_A": 0.0, "Bader_charge_e": -0.56}, "over_the_lowest_form_eV": {"r²SCAN": 0.0}}], "lowest_form_over_the_lowest_state_of_Si_here_eV": {"r²SCAN": 0.0, "PBEsol": 0.0, "RPBE": 0.0}}, {"defect": "Si in place of Mo, with one Mo vacancy", "searched": {"PET-MAD": {"starts": 25, "forms": 6, "paths": 15}, "r²SCAN": {"forms": 2, "paths": 2}}, "forms": [{"form": "A", "Si": {"neighbours_A": {"Mo": [2.7, 2.7, 2.7, 2.76, 2.76, 2.76, 2.83, 3.02, 3.02, 3.02, 3.18, 3.18, 3.18]}, "next_atom_beyond_those_A": 4.35, "Voronoi_volume_A3": 17.2, "from_the_nearest_Mo_site_A": 0.11, "Bader_charge_e": -0.55}, "emptiest_Mo_site_before_it_was_emptied": {"neighbours_A": {"Mo": [2.73, 2.73, 2.73, 2.73, 2.73, 2.73, 2.73, 2.73, 3.15, 3.15, 3.15, 3.15, 3.15, 3.15]}, "next_atom_beyond_those_A": 4.46, "Voronoi_volume_A3": 15.6}, "nearest_atom_to_that_site_now_A": 2.62, "Si_to_that_A": 2.62, "over_the_lowest_form_eV": {"r²SCAN": 0.0}}, {"form": "B", "Si": {"neighbours_A": {"Mo": [2.72, 2.72, 2.72, 2.72, 2.74, 2.74, 2.74, 2.74, 3.1, 3.1, 3.1, 3.1, 3.13]}, "next_atom_beyond_those_A": 4.42, "Voronoi_volume_A3": 15.8, "from_the_nearest_Mo_site_A": 0.01, "Bader_charge_e": -0.62}, "emptiest_Mo_site_before_it_was_emptied": {"neighbours_A": {"Mo": [2.73, 2.73, 2.73, 2.73, 2.73, 2.73, 2.73, 2.73, 3.15, 3.15, 3.15, 3.15, 3.15, 3.15]}, "next_atom_beyond_those_A": 4.46, "Voronoi_volume_A3": 15.6}, "nearest_atom_to_that_site_now_A": 2.71, "Si_to_that_A": 3.14, "over_the_lowest_form_eV": {"r²SCAN": 0.19}}], "lowest_form_over_the_lowest_state_of_Si_here_eV": {"r²SCAN": 2.87, "PBEsol": 2.83, "RPBE": 2.6}, "main_hops": [{"hop": 1, "between_forms": ["A", "A"], "atoms_that_move_A": [["Si", 2.51]], "Si_at_the_top": {"neighbours_A": {"Mo": [2.61, 2.61, 2.61, 2.61, 2.61, 2.61]}, "next_atom_beyond_those_A": 3.41, "Voronoi_volume_A3": 18.9, "Bader_charge_e": -0.37}, "top_over_its_two_ends_eV": {"r²SCAN": [0.58, 0.58]}, "top_over_the_lowest_form_eV": {"r²SCAN": 0.58}}, {"hop": 2, "between_forms": ["A", "B"], "atoms_that_move_A": [["Mo", 2.66]], "Mo_at_the_top": {"neighbours_A": {"Mo": [2.62, 2.62, 2.69, 2.72, 2.72], "Si": [2.66]}, "next_atom_beyond_those_A": 3.2, "Voronoi_volume_A3": 19.2, "Bader_charge_e": 0.17}, "top_over_its_two_ends_eV": {"r²SCAN": [1.37, 1.17]}, "top_over_the_lowest_form_eV": {"r²SCAN": 1.37}}], "lowest_route_in_any_direction": {"hops_in_a_repeat": 5, "repeat_A": 2.74, "highest_hop": 2, "migration_barrier_eV": {"r²SCAN": 1.37, "PBEsol": 1.24, "RPBE": 1.19}}}, {"defect": "Si as an interstitial, or on a site beside an interstitial Mo atom", "not_calculated": "The learned potential put this defect's forms, and any routes that it found, over 1 eV above another's."}], "at_the_boundary": [{"defect": "Si on a site", "searched": {"PET-OMAD": {"starts": 30, "forms": 14}, "r²SCAN": {"forms": 3}}, "forms": [{"form": "A", "Si": {"height_A": 0.53, "neighbours_A": {"Mo": [2.53, 2.55, 2.58, 2.6, 2.63, 2.71, 2.73, 2.81, 2.82, 2.87]}, "next_atom_beyond_those_A": 3.47, "Voronoi_volume_A3": 14.8, "from_the_nearest_Mo_site_A": 0.22, "Bader_charge_e": -0.6}, "over_the_lowest_form_eV": {"r²SCAN": 0.0}}], "lowest_form_over_the_lowest_state_of_Si_here_eV": {"r²SCAN": 0.0, "PBEsol": 0.0, "RPBE": 0.0}}, {"defect": "Si in place of Mo, with one Mo vacancy", "searched": {"PET-OMAD": {"starts": 292, "forms": 325, "paths": 482}, "r²SCAN": {"forms": 29, "paths": 18, "further_tops_looked_at": 7}}, "forms": [{"form": "A", "Si": {"height_A": 0.58, "neighbours_A": {"Mo": [2.53, 2.54, 2.54, 2.55, 2.6, 2.65, 2.65, 2.81, 2.81, 2.92]}, "next_atom_beyond_those_A": 3.48, "Voronoi_volume_A3": 14.4, "from_the_nearest_Mo_site_A": 0.34, "Bader_charge_e": -0.6}, "emptiest_Mo_site_before_it_was_emptied": {"height_A": 0.39, "neighbours_A": {"Mo": [2.52, 2.56, 2.65, 2.67, 2.74, 2.78, 2.9, 2.93, 3.02, 3.02, 3.23, 3.24]}, "next_atom_beyond_those_A": 4.04, "Voronoi_volume_A3": 15.8}, "nearest_atom_to_that_site_now_A": 1.54, "Si_to_that_A": 4.72, "host_atoms_well_off_their_sites": 1, "over_the_lowest_form_eV": {"r²SCAN": 0.0}}, {"form": "B", "Si": {"height_A": 0.58, "neighbours_A": {"Mo": [2.53, 2.54, 2.54, 2.55, 2.6, 2.64, 2.64, 2.81, 2.82, 2.92]}, "next_atom_beyond_those_A": 3.49, "Voronoi_volume_A3": 14.4, "from_the_nearest_Mo_site_A": 0.34, "Bader_charge_e": -0.6}, "emptiest_Mo_site_before_it_was_emptied": {"height_A": 0.39, "neighbours_A": {"Mo": [2.51, 2.57, 2.65, 2.66, 2.74, 2.78, 2.9, 2.93, 3.02, 3.02, 3.22, 3.24]}, "next_atom_beyond_those_A": 4.04, "Voronoi_volume_A3": 15.8}, "nearest_atom_to_that_site_now_A": 1.58, "Si_to_that_A": 4.73, "host_atoms_well_off_their_sites": 1, "over_the_lowest_form_eV": {"r²SCAN": 0.01}}, {"form": "C", "Si": {"height_A": 0.69, "neighbours_A": {"Mo": [2.44, 2.45, 2.52, 2.56, 2.61, 2.62, 2.62, 2.66, 2.74, 3.0]}, "next_atom_beyond_those_A": 3.84, "Voronoi_volume_A3": 13.6, "from_the_nearest_Mo_site_A": 0.59, "Bader_charge_e": -0.57}, "emptiest_Mo_site_before_it_was_emptied": {"height_A": 0.39, "neighbours_A": {"Mo": [2.51, 2.57, 2.65, 2.66, 2.74, 2.78, 2.9, 2.93, 3.02, 3.02, 3.22, 3.24]}, "next_atom_beyond_those_A": 4.04, "Voronoi_volume_A3": 15.8}, "nearest_atom_to_that_site_now_A": 1.68, "Si_to_that_A": 4.49, "host_atoms_well_off_their_sites": 2, "over_the_lowest_form_eV": {"r²SCAN": 0.31}}], "lowest_form_over_the_lowest_state_of_Si_here_eV": {"r²SCAN": 1.28, "PBEsol": 1.45, "RPBE": 1.29}, "main_hops": [{"hop": 1, "between_forms": ["one that isn't listed", "one that isn't listed"], "atoms_that_move_A": [["Si", 2.37]], "Si_at_the_top": {"height_A": 0.01, "neighbours_A": {"Mo": [2.38, 2.39, 2.58, 2.59, 2.6, 2.62, 2.63]}, "next_atom_beyond_those_A": 3.35, "Voronoi_volume_A3": 15.4, "Bader_charge_e": -0.38}, "top_over_the_lowest_form_eV": {"r²SCAN": 1.04}}, {"hop": 2, "between_forms": ["one that isn't listed", "A"], "atoms_that_move_A": [["Mo", 2.29], ["Mo", 1.49]], "Mo_at_the_top": {"height_A": 0.04, "neighbours_A": {"Mo": [2.39, 2.42, 2.61, 2.7, 2.94]}, "next_atom_beyond_those_A": 3.21, "Voronoi_volume_A3": 18.5, "Bader_charge_e": -0.03}, "top_over_the_lowest_form_eV": {"r²SCAN": 1.04}}, {"hop": 3, "between_forms": ["one that isn't listed", "one that isn't listed"], "atoms_that_move_A": [["Mo", 2.17]], "Mo_at_the_top": {"height_A": 0.06, "neighbours_A": {"Mo": [2.41, 2.42, 2.61, 2.68]}, "next_atom_beyond_those_A": 3.01, "Voronoi_volume_A3": 18.2, "Bader_charge_e": -0.06}, "top_over_the_lowest_form_eV": {"r²SCAN": 1.06}}, {"hop": 4, "between_forms": ["C", "C"], "atoms_that_move_A": [["Si", 2.37]], "Si_at_the_top": {"height_A": 0.01, "neighbours_A": {"Mo": [2.39, 2.39, 2.58, 2.6, 2.6, 2.62, 2.63]}, "next_atom_beyond_those_A": 3.35, "Voronoi_volume_A3": 15.4, "Bader_charge_e": -0.38}, "top_over_its_two_ends_eV": {"r²SCAN": [0.76, 0.76]}, "top_over_the_lowest_form_eV": {"r²SCAN": 1.07}}], "lowest_route_along_[310]": {"hops_in_a_repeat": 58, "repeat_A": {"[310]": 4.98, "[-130]": 4.98}, "highest_hop": 4, "migration_barrier_eV": {"r²SCAN": 1.07, "PBEsol": 1.05, "RPBE": 0.98}}, "lowest_route_along_[-130]": {"hops_in_a_repeat": 58, "repeat_A": {"[310]": 4.98, "[-130]": 4.98}, "highest_hop": 4, "migration_barrier_eV": {"r²SCAN": 1.07, "PBEsol": 1.05, "RPBE": 0.98}}}, {"defect": "Si as an interstitial, or on a site beside an interstitial Mo atom", "searched": {"PET-OMAD": {"starts": 265, "forms": 58, "paths": 252}, "r²SCAN": {"forms": 6, "paths": 3}}, "forms": [{"form": "A", "Si": {"height_A": 0.8, "neighbours_A": {"Mo": [2.38, 2.41, 2.48, 2.54, 2.62, 2.62, 2.64, 2.67, 2.68, 2.74]}, "next_atom_beyond_those_A": 3.85, "Voronoi_volume_A3": 12.7, "from_the_nearest_Mo_site_A": 0.69, "Bader_charge_e": -0.64}, "Mo_atom_farthest_off_a_site": {"height_A": 0.63, "neighbours_A": {"Si": [2.38], "Mo": [2.42, 2.58, 2.59, 2.59, 2.67, 2.9, 2.92, 2.92]}, "next_atom_beyond_those_A": 3.16, "Voronoi_volume_A3": 14.5, "from_the_nearest_Mo_site_A": 1.7}, "Si_to_that_A": 2.38, "host_atoms_well_off_their_sites": 1, "over_the_lowest_form_eV": {"r²SCAN": 0.0}}, {"form": "B", "Si": {"height_A": 0.81, "neighbours_A": {"Mo": [2.38, 2.41, 2.49, 2.53, 2.62, 2.62, 2.65, 2.67, 2.68, 2.74]}, "next_atom_beyond_those_A": 3.85, "Voronoi_volume_A3": 12.7, "from_the_nearest_Mo_site_A": 0.69, "Bader_charge_e": -0.63}, "Mo_atom_farthest_off_a_site": {"height_A": 0.63, "neighbours_A": {"Si": [2.38], "Mo": [2.42, 2.58, 2.59, 2.59, 2.67, 2.9, 2.92, 2.93]}, "next_atom_beyond_those_A": 3.16, "Voronoi_volume_A3": 14.5, "from_the_nearest_Mo_site_A": 1.7}, "Si_to_that_A": 2.38, "host_atoms_well_off_their_sites": 1, "over_the_lowest_form_eV": {"r²SCAN": 0.0}}, {"form": "C", "Si": {"height_A": 0.81, "neighbours_A": {"Mo": [2.37, 2.41, 2.47, 2.55, 2.61, 2.63, 2.65, 2.68, 2.68, 2.75]}, "next_atom_beyond_those_A": 3.84, "Voronoi_volume_A3": 12.7, "from_the_nearest_Mo_site_A": 0.68, "Bader_charge_e": -0.63}, "Mo_atom_farthest_off_a_site": {"height_A": 0.64, "neighbours_A": {"Si": [2.37], "Mo": [2.41, 2.57, 2.59, 2.59, 2.68, 2.91, 2.92, 2.92]}, "next_atom_beyond_those_A": 3.15, "Voronoi_volume_A3": 14.5, "from_the_nearest_Mo_site_A": 1.69}, "Si_to_that_A": 2.37, "host_atoms_well_off_their_sites": 1, "over_the_lowest_form_eV": {"r²SCAN": 0.1}}, {"form": "D", "Si": {"height_A": 0.9, "neighbours_A": {"Mo": [2.32, 2.36, 2.37, 2.52, 2.55, 2.63, 2.63, 2.85, 2.92]}, "next_atom_beyond_those_A": 3.22, "Voronoi_volume_A3": 13.1, "from_the_nearest_Mo_site_A": 1.74, "Bader_charge_e": -0.42}, "over_the_lowest_form_eV": {"r²SCAN": 0.51}}], "lowest_form_over_the_lowest_state_of_Si_here_eV": {"r²SCAN": 1.03, "PBEsol": 1.15, "RPBE": 1.01}, "main_hops": [{"hop": 1, "between_forms": ["one that isn't listed", "one that isn't listed"], "atoms_that_move_A": [["Si", 3.17]], "Si_at_the_top": {"height_A": 0.0, "neighbours_A": {"Mo": [2.3, 2.3, 2.47, 2.47, 2.49, 2.54, 2.54]}, "next_atom_beyond_those_A": 3.43, "Voronoi_volume_A3": 13.9, "Bader_charge_e": -0.5}, "top_over_the_lowest_form_eV": {"r²SCAN": 1.66}}, {"hop": 2, "between_forms": ["D", "D"], "atoms_that_move_A": [["Si", 3.19]], "Si_at_the_top": {"height_A": 0.0, "neighbours_A": {"Mo": [2.3, 2.3, 2.47, 2.47, 2.49, 2.54, 2.54]}, "next_atom_beyond_those_A": 3.43, "Voronoi_volume_A3": 13.9, "Bader_charge_e": -0.49}, "top_over_its_two_ends_eV": {"r²SCAN": [1.18, 1.18]}, "top_over_the_lowest_form_eV": {"r²SCAN": 1.69}}], "lowest_route_along_[310]": {"hops_in_a_repeat": 4, "repeat_A": {"[310]": 4.98, "[-130]": 4.98}, "highest_hop": 2, "migration_barrier_eV": {"r²SCAN": 1.69, "PBEsol": 1.5, "RPBE": 1.43}}, "lowest_route_along_[-130]": {"hops_in_a_repeat": 4, "repeat_A": {"[310]": 4.98, "[-130]": 4.98}, "highest_hop": 2, "migration_barrier_eV": {"r²SCAN": 1.69, "PBEsol": 1.5, "RPBE": 1.43}}}], "result": {"in the perfect crystal": {"carried_in_r²SCAN_by": "Si in place of Mo, with one Mo vacancy", "activation_energy_eV": {"r²SCAN": 4.24, "PBEsol": 4.07, "RPBE": 3.79}}, "along [310]": {"carried_in_r²SCAN_by": "Si in place of Mo, with one Mo vacancy", "activation_energy_eV": {"r²SCAN": 2.35, "PBEsol": 2.5, "RPBE": 2.28}}, "along [-130]": {"carried_in_r²SCAN_by": "Si in place of Mo, with one Mo vacancy", "activation_energy_eV": {"r²SCAN": 2.35, "PBEsol": 2.5, "RPBE": 2.28}}, "segregation_energy_eV_negative_if_bound": {"r²SCAN": -0.97, "PBEsol": -0.8, "RPBE": -0.87}, "easiest_top_over_the_lowest_state_in_the_perfect_crystal_eV": {"r²SCAN": 1.38, "PBEsol": 1.7, "RPBE": 1.41}, "easiest_direction_less_the_perfect_crystal_eV": {"r²SCAN": -1.89, "PBEsol": -1.57, "RPBE": -1.51}, "agreement": "The methods agree on the sign. In r²SCAN, PBEsol and RPBE the activation energy is lower along the boundary. They span 0.38 eV, or 20% of the largest.", "with_the_segregation_energy_counted": {"about": "That difference plus the segregation energy is the change in the activation energy of the flux of Si, while it's dilute and in equilibrium with the perfect crystal. A strongly bound one soon fills its sites, and then gains less.", "easiest_direction_less_the_perfect_crystal_eV": {"r²SCAN": -2.85, "PBEsol": -2.37, "RPBE": -2.38}, "agreement": "The methods agree on the sign. In r²SCAN, PBEsol and RPBE that flux has a lower activation energy along the boundary. They span 0.48 eV, or 17% of the largest."}, "log10_rates": {"about": "The common logarithm of (kT/h) exp(−E/kT), per second, with that activation energy as E. The prefactor is assumed, and entropies and correlation are left out, so it may be off by a few powers of ten.", "at_100_C": {"easiest direction": {"r²SCAN": -18.8, "PBEsol": -20.9, "RPBE": -17.9, "spread": 3.0}, "perfect crystal": {"r²SCAN": -44.4, "PBEsol": -42.1, "RPBE": -38.3, "spread": 6.1}}, "at_400_C": {"easiest direction": {"r²SCAN": -4.4, "PBEsol": -5.6, "RPBE": -3.9, "spread": 1.7}, "perfect crystal": {"r²SCAN": -18.6, "PBEsol": -17.3, "RPBE": -15.2, "spread": 3.4}}}}, "structures": {"of": "Si in place of Mo, with one Mo vacancy, at the boundary, relaxed in r²SCAN", "cell_A": [[9.9636, 0.0, 0.0], [0.0, 9.9636, 0.0], [-1.9842, 1.9842, 26.1971]], "boundary_at_z_A": 13.1, "symbols": "Mo Mo Mo Mo Mo Mo Mo Mo Mo Mo Mo Mo Mo Mo Mo Mo Mo Mo Mo Mo Mo Mo Mo Mo Mo Mo Mo Mo Mo Mo Mo Mo Mo Mo Mo Mo Mo Mo Mo Mo Mo Mo Mo Mo Mo Mo Mo Mo Mo Mo Mo Mo Mo Mo Mo Mo Mo Mo Mo Mo Mo Mo Mo Mo Mo Mo Mo Mo Mo Mo Mo Mo Mo Mo Mo Mo Mo Mo Mo Mo Mo Mo Mo Mo Mo Mo Mo Mo Mo Mo Mo Mo Mo Mo Mo Mo Mo Mo Mo Mo Mo Mo Mo Mo Mo Mo Mo Mo Mo Mo Mo Mo Mo Mo Mo Mo Mo Mo Mo Mo Mo Mo Mo Mo Mo Mo Mo Mo Mo Mo Mo Mo Mo Mo Mo Mo Mo Mo Mo Mo Mo Mo Mo Mo Mo Mo Mo Mo Mo Mo Mo Mo Mo Mo Mo Mo Mo Mo Mo Mo Mo Mo Si", "lowest_form_A": [[8.54, 0.08, 0.0], [5.4, 1.92, 0.0], [1.43, -0.25, 0.39], [2.55, 2.24, 0.39], [3.64, 0.35, 1.73], [5.33, -3.34, 1.73], [6.58, -0.43, 1.92], [7.37, 2.43, 1.92], [4.48, 3.49, 1.95], [4.99, 2.98, 24.25], [3.92, 5.87, 24.27], [6.05, 0.1, 24.27], [3.14, -1.15, 24.47], [1.84, 2.14, 24.47], [3.74, 1.05, 25.81], [1.25, -0.07, 25.81], [13.52, 5.06, 0.0], [10.38, 6.9, 0.0], [6.41, 4.73, 0.39], [7.53, 7.23, 0.39], [8.62, 5.33, 1.73], [10.31, 1.65, 1.73], [11.56, 4.55, 1.92], [12.35, 7.41, 1.92], [9.46, 8.47, 1.95], [9.97, 7.96, 24.25], [8.91, 10.85, 24.27], [11.03, 5.08, 24.27], [8.13, 3.83, 24.47], [6.83, 7.12, 24.47], [8.72, 6.03, 25.81], [6.23, 4.91, 25.81], [1.5, -0.46, 3.41], [2.49, 2.46, 3.41], [4.49, -1.49, 3.42], [5.46, 1.5, 3.43], [8.49, 0.5, 3.43], [5.48, -3.46, 4.95], [3.49, 0.5, 4.97], [7.48, 2.5, 5.01], [6.49, -0.49, 5.0], [4.49, 3.5, 5.0], [1.5, -0.47, 6.58], [4.49, -1.47, 6.57], [2.5, 2.51, 6.58], [5.49, 1.51, 6.58], [8.48, 0.51, 6.59], [0.51, 1.52, 8.14], [3.49, 0.53, 8.17], [2.5, -2.46, 8.13], [6.49, -0.47, 8.14], [4.49, 3.5, 8.14], [1.5, -0.45, 9.76], [4.51, -1.43, 9.71], [5.49, 1.52, 9.73], [2.52, 2.54, 9.75], [8.46, 0.51, 9.74], [0.53, 1.54, 11.22], [2.6, -2.38, 11.19], [3.48, 0.55, 11.41], [4.56, 3.53, 11.27], [6.42, -0.44, 11.29], [1.29, 0.04, 13.18], [4.69, -1.95, 13.14], [5.51, 1.53, 12.85], [2.68, 2.75, 12.86], [6.12, -0.09, 14.76], [4.86, 2.94, 14.87], [1.94, 1.88, 15.02], [-0.94, 1.04, 15.04], [3.02, -0.94, 14.89], [6.94, 1.96, 16.45], [4.01, 0.96, 16.47], [2.98, 3.96, 16.46], [4.94, -2.01, 16.44], [1.0, -0.05, 16.48], [4.97, 2.96, 18.04], [5.98, -0.03, 18.03], [-1.01, 0.97, 18.07], [1.99, 1.96, 18.08], [2.99, -1.03, 18.05], [6.97, 1.97, 19.62], [2.98, 3.96, 19.62], [3.98, 0.97, 19.63], [4.97, -2.02, 19.62], [0.99, -0.03, 19.64], [4.98, 2.97, 21.19], [5.98, -0.01, 21.19], [3.98, 5.96, 21.19], [1.98, 1.98, 21.24], [3.0, -1.02, 21.23], [6.97, 2.0, 22.77], [2.99, 3.95, 22.77], [0.0, 2.98, 22.78], [3.95, 0.98, 22.79], [1.03, -0.01, 22.79], [6.48, 4.53, 3.41], [7.47, 7.44, 3.41], [9.47, 3.49, 3.43], [10.44, 6.49, 3.43], [13.47, 5.48, 3.42], [10.46, 1.52, 4.96], [8.48, 5.48, 4.96], [12.45, 7.48, 5.0], [11.47, 4.49, 5.01], [9.48, 8.48, 5.02], [6.49, 4.5, 6.56], [9.48, 3.5, 6.58], [7.48, 7.49, 6.56], [10.47, 6.49, 6.59], [13.46, 5.5, 6.57], [5.49, 6.5, 8.09], [8.48, 5.5, 8.14], [7.48, 2.51, 8.17], [11.46, 4.51, 8.19], [9.49, 8.48, 8.19], [6.49, 4.48, 9.71], [9.49, 3.48, 9.76], [10.47, 6.49, 9.75], [7.51, 7.52, 9.7], [13.45, 5.5, 9.7], [5.51, 6.52, 11.11], [7.5, 2.54, 11.39], [8.39, 5.38, 11.19], [9.58, 8.4, 11.41], [11.4, 4.61, 11.44], [7.47, 7.66, 12.73], [8.36, 10.3, 12.81], [6.06, 4.96, 13.24], [9.71, 2.97, 13.18], [11.74, 7.01, 13.49], [9.18, 5.87, 13.49], [11.05, 4.85, 14.87], [9.82, 8.06, 14.82], [6.9, 6.83, 15.01], [4.0, 5.99, 14.97], [7.9, 3.87, 14.85], [11.92, 6.96, 16.47], [8.98, 5.92, 16.46], [7.94, 8.92, 16.47], [9.94, 2.99, 16.48], [5.97, 4.91, 16.48], [9.95, 7.94, 18.01], [10.96, 4.95, 18.04], [3.98, 5.95, 18.05], [6.96, 6.94, 18.06], [7.95, 3.95, 18.04], [11.95, 6.96, 19.61], [7.96, 8.94, 19.62], [8.96, 5.96, 19.62], [9.96, 2.97, 19.63], [5.98, 4.96, 19.63], [9.96, 7.95, 21.18], [10.96, 4.97, 21.19], [8.97, 10.94, 21.2], [6.96, 6.96, 21.24], [7.98, 3.96, 21.23], [11.95, 6.98, 22.77], [7.98, 8.93, 22.77], [4.98, 7.96, 22.77], [8.93, 5.96, 22.78], [6.02, 4.97, 22.79], [3.57, 5.51, 12.51]], "top_of_the_easiest_route_A": [[8.54, 0.08, 0.0], [5.4, 1.92, 0.0], [1.43, -0.25, 0.39], [2.55, 2.24, 0.39], [3.64, 0.35, 1.73], [5.33, -3.34, 1.73], [6.58, -0.43, 1.92], [7.37, 2.43, 1.92], [4.48, 3.49, 1.95], [4.99, 2.98, 24.25], [3.92, 5.87, 24.27], [6.05, 0.1, 24.27], [3.14, -1.15, 24.47], [1.84, 2.14, 24.47], [3.74, 1.05, 25.81], [1.25, -0.07, 25.81], [13.52, 5.06, 0.0], [10.38, 6.9, 0.0], [6.41, 4.73, 0.39], [7.53, 7.23, 0.39], [8.62, 5.33, 1.73], [10.31, 1.65, 1.73], [11.56, 4.55, 1.92], [12.35, 7.41, 1.92], [9.46, 8.47, 1.95], [9.97, 7.96, 24.25], [8.91, 10.85, 24.27], [11.03, 5.08, 24.27], [8.13, 3.83, 24.47], [6.83, 7.12, 24.47], [8.72, 6.03, 25.81], [6.23, 4.91, 25.81], [1.5, -0.47, 3.4], [2.49, 2.45, 3.4], [4.49, -1.5, 3.42], [5.46, 1.5, 3.42], [8.49, 0.49, 3.43], [5.48, -3.49, 4.97], [3.5, 0.48, 4.96], [7.47, 2.48, 5.01], [6.49, -0.51, 5.0], [4.49, 3.48, 5.01], [1.5, -0.51, 6.56], [4.5, -1.51, 6.56], [2.5, 2.47, 6.56], [5.5, 1.49, 6.57], [8.48, 0.48, 6.57], [0.52, 1.48, 8.11], [3.51, 0.47, 8.11], [2.5, -2.52, 8.14], [6.5, -0.51, 8.14], [4.49, 3.47, 8.17], [1.51, -0.52, 9.7], [4.53, -1.52, 9.68], [5.55, 1.49, 9.71], [2.52, 2.48, 9.71], [8.51, 0.47, 9.72], [0.57, 1.48, 11.18], [2.58, -2.41, 11.19], [3.58, 0.43, 11.17], [4.48, 3.41, 11.37], [6.49, -0.47, 11.25], [3.02, 4.38, 13.29], [1.48, -0.03, 13.1], [4.44, -1.47, 12.95], [8.56, 10.26, 12.74], [5.88, 1.52, 12.9], [5.98, -0.1, 14.86], [4.91, 2.98, 14.82], [1.94, 2.08, 15.03], [-0.92, 1.08, 15.0], [2.98, -0.92, 15.02], [6.93, 1.97, 16.42], [3.98, 1.02, 16.49], [2.99, 4.05, 16.48], [4.95, -1.98, 16.45], [0.98, 0.01, 16.49], [4.97, 3.0, 18.02], [5.97, 0.0, 18.04], [-1.02, 1.0, 18.06], [1.97, 2.01, 18.08], [2.98, -0.98, 18.09], [6.97, 2.0, 19.61], [2.98, 4.0, 19.62], [3.97, 1.01, 19.64], [4.97, -1.99, 19.62], [0.98, 0.0, 19.64], [4.98, 2.99, 21.18], [5.98, 0.01, 21.19], [3.98, 5.97, 21.19], [1.98, 2.0, 21.24], [3.0, -1.0, 21.24], [6.97, 2.01, 22.77], [2.99, 3.96, 22.77], [-0.0, 2.99, 22.78], [3.95, 0.99, 22.79], [1.03, 0.0, 22.79], [6.48, 4.52, 3.41], [7.47, 7.43, 3.41], [9.47, 3.48, 3.43], [10.44, 6.47, 3.43], [13.47, 5.47, 3.43], [10.46, 1.5, 4.96], [8.48, 5.46, 4.97], [12.46, 7.46, 5.0], [11.47, 4.47, 5.01], [9.47, 8.46, 5.01], [6.48, 4.47, 6.58], [9.47, 3.47, 6.58], [7.48, 7.46, 6.57], [10.46, 6.46, 6.58], [13.46, 5.47, 6.58], [5.48, 6.45, 8.17], [8.48, 5.46, 8.15], [7.49, 2.49, 8.17], [11.46, 4.47, 8.16], [9.48, 8.44, 8.18], [6.45, 4.47, 9.76], [9.48, 3.46, 9.74], [10.46, 6.44, 9.75], [7.47, 7.47, 9.72], [13.43, 5.43, 9.77], [5.35, 6.47, 11.38], [7.58, 2.55, 11.36], [8.32, 5.4, 11.21], [9.6, 8.32, 11.41], [11.37, 4.49, 11.34], [7.42, 7.68, 12.75], [6.26, 4.76, 13.1], [10.01, 2.95, 13.25], [11.76, 7.06, 13.46], [9.18, 5.93, 13.45], [10.99, 4.99, 14.95], [9.82, 8.1, 14.78], [6.9, 6.82, 14.99], [4.05, 6.08, 14.83], [7.97, 3.85, 14.81], [11.93, 7.01, 16.48], [8.97, 5.97, 16.47], [7.94, 8.96, 16.44], [9.94, 3.03, 16.52], [5.97, 4.95, 16.43], [9.94, 7.99, 18.01], [10.95, 5.0, 18.06], [3.99, 6.0, 18.03], [6.96, 6.98, 18.05], [7.95, 3.98, 18.03], [11.94, 6.99, 19.62], [7.96, 8.96, 19.61], [8.95, 5.98, 19.63], [9.95, 3.0, 19.64], [5.97, 4.99, 19.62], [9.96, 7.97, 21.18], [10.95, 4.99, 21.2], [8.96, 10.96, 21.2], [6.96, 6.98, 21.23], [7.97, 3.98, 21.23], [11.95, 6.99, 22.77], [7.97, 8.94, 22.77], [4.98, 7.97, 22.77], [8.93, 5.97, 22.78], [6.02, 4.99, 22.79], [3.3, 1.83, 13.09]]}, "run_times": ["search for forms and paths on the learned potential PET-OMAD, 13 runs (163 to 165 atoms): 2 to 305 s each on 8 vCPUs (AMD EPYC, AMD EPYC 9755, Intel Xeon).", "search for forms and paths on the learned potential PET-OMAD, 3 runs (163 to 165 atoms): 25 to 2,830 s each on 16 vCPUs (AMD EPYC, AMD EPYC 9755, Intel Xeon).", "force constants on the learned potential PET-OMAD, from which DFT's optimiser starts, 18 runs (163 to 165 atoms): 27 to 236 s each on 8 vCPUs (AMD EPYC, AMD EPYC 9755, Intel Xeon).", "r²SCAN relaxations of forms, paths and saddles in the DFT code, 21 runs (163 to 165 atoms): 12 to 165 s each on one H100.", "r²SCAN single point, with a search for lower electronic states, in the DFT code, 19 runs (127 to 165 atoms): 33 to 66 s each on one H100.", "PBEsol stresses of the perfect crystal, for its lattice, in the DFT code (1 atoms): 5 s on 16 vCPUs (AMD EPYC).", "PBEsol single point, with a search for lower electronic states, in the DFT code, 13 runs (127 to 165 atoms): 22 to 35 s each on one H100.", "RPBE stresses of the perfect crystal, for its lattice, in the DFT code (1 atoms): 4 s on 16 vCPUs (AMD EPYC).", "RPBE single point, with a search for lower electronic states, in the DFT code, 12 runs (127 to 165 atoms): 15 to 37 s each on one H100.", "r²SCAN single point, with a search for lower electronic states, in the DFT code (164 atoms): 46 s on one H200.", "RPBE single point, with a search for lower electronic states, in the DFT code (164 atoms): 23 s on one H200.", "search for forms and paths on the learned potential PET-MAD, 7 runs (127 to 129 atoms): 4 to 3,195 s each on 8 vCPUs (AMD EPYC, Intel Xeon).", "r²SCAN relaxations of forms, paths and saddles in the DFT code, 5 runs (127 to 128 atoms): 366 to 999 s each on 8 vCPUs (AMD EPYC, Intel Xeon).", "r²SCAN single point, with a search for lower electronic states, in the DFT code (128 atoms): 265 s on 16 vCPUs (AMD EPYC).", "PBEsol single point, with a search for lower electronic states, in the DFT code (128 atoms): 143 s on 16 vCPUs (AMD EPYC).", "RPBE single point, with a search for lower electronic states, in the DFT code (128 atoms): 108 s on 16 vCPUs (AMD EPYC)."]}